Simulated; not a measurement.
{"series": "added F, on bare AlN(10-10)", "what_changes": "the coverage", "about": "These values are gathered from the members' own records, and the series may have further members that aren't given here. A pair of members is compared in the methods that have both. The methods disagree on it if two put it in opposite orders, each by more than any stated margin, and it's otherwise too close to tell if one is within that margin. Signs are counted likewise. A percentage is null where the mean size is within the margin. Agreement between methods doesn't show that they're right.", "quantities": [{"quantity": "the mean energy of 1/2 F₂(g) → F(surface), in eV", "methods_and_checks": ["r²SCAN+rVV10, on the lowest structures that a search on learned potentials and DFT's relaxations found. A mean or a change counts from the starting surface. RPBE, rev-vdW-DF2 and HSE06 are single points on the r²SCAN+rVV10 structures and lattice, and of those only rev-vdW-DF2 has dispersion. The cell keeps the untreated lattice, so a modified layer can be strained. Energies have no zero-point, thermal or spin–orbit terms, and none is a barrier. These values haven't been checked against measurements."], "members": [{"member": "2.2 per nm², or 1/3 for each (1×1) cell of the unreconstructed face", "note": "The added atoms lie on the surface, and break none of its back bonds.", "r²SCAN+rVV10": -4.07, "RPBE": -3.53, "rev-vdW-DF2": -3.7, "HSE06": -3.86}, {"member": "4.3 per nm², or 2/3 for each (1×1) cell of the unreconstructed face", "note": "Back bonds broken in the cell: 4. Added atoms that lie beneath a neighbour: 0. New bonds among the surface's own atoms: 3 Al–N and 1 N–N.", "r²SCAN+rVV10": -4.37, "RPBE": -3.92, "rev-vdW-DF2": -4.1, "HSE06": -4.22}, {"member": "6.5 per nm², or 1 for each (1×1) cell of the unreconstructed face", "note": "Back bonds broken in the cell: 6. Added atoms that lie beneath a neighbour: 0. New bonds among the surface's own atoms: 2 Al–N and 1 N–N. Formed, and still on the surface: 1 N₂.", "r²SCAN+rVV10": -4.72, "RPBE": -4.32, "rev-vdW-DF2": -4.49, "HSE06": -4.59}, {"member": "8.6 per nm², or 4/3 for each (1×1) cell of the unreconstructed face", "note": "Back bonds broken in the cell: 7. Added atoms that lie beneath a neighbour: 0. New bonds among the surface's own atoms: 2 N–N and 3 Al–N. Formed, and still on the surface: 1 N₃.", "r²SCAN+rVV10": -4.4, "RPBE": -3.97, "rev-vdW-DF2": -4.17, "HSE06": -4.25}, {"member": "13.0 per nm², or 2 for each (1×1) cell of the unreconstructed face", "note": "Back bonds broken in the cell: 14. Added atoms that lie beneath a neighbour: 0. Atoms other than H, N, O, S and halogens that lie over 1.2 Å from the starting places that they best match: 3 Al (up to 3.9 Å; 3 lifted by over 1.5 Å, and at most 2.1). New bonds among the surface's own atoms: 3 N–N and 3 Al–N. DFT also reached a lower structure, which doesn't count, as N₂ had come off it. The lowest that doesn't count lies 0.17 eV a cell below this one (under 1% of the first reaction's size). Formed, and still on the surface: 1 N₃. Its own record lists a doubt.", "r²SCAN+rVV10": -4.13, "RPBE": -3.7, "rev-vdW-DF2": -3.92, "HSE06": -3.98}, {"member": "19.4 per nm², or 3 for each (1×1) cell of the unreconstructed face", "note": "Back bonds broken in the cell: 21. Added atoms that lie beneath a neighbour: 2. Atoms other than H, N, O, S and halogens that lie over 1.2 Å from the starting places that they best match: 4 Al (up to 3.9 Å; 4 lifted by over 1.5 Å, and at most 2.6). New bonds among the surface's own atoms: 5 N–N and 3 Al–N. DFT also reached a lower structure, which doesn't count, as N₂ had come off it. The lowest that doesn't count lies 2.19 eV a cell below this one (3% of the first reaction's size). Formed, and still on the surface: 2 N₃.", "r²SCAN+rVV10": -3.94, "RPBE": -3.42, "rev-vdW-DF2": -3.71, "HSE06": -3.75}], "agreement": {"margin": 0.03, "all methods": {"on_each_member's_sign": {"agree": 6, "disagree": 0}, "on_each_pair's_order": {"agree": 13, "disagree": 0, "too_close_to_tell": 2}}, "RPBE against r²SCAN+rVV10": {"on_each_member's_sign": {"agree": 6, "disagree": 0}, "on_each_pair's_order": {"agree": 14, "disagree": 0, "too_close_to_tell": 1}, "mean_difference": 0.462, "mean_absolute_difference_as_percent_of_the_mean_size": 10.8, "mean_absolute_difference_in_changes_between_members_as_percent_of_their_mean_size": 19.3}, "rev-vdW-DF2 against r²SCAN+rVV10": {"on_each_member's_sign": {"agree": 6, "disagree": 0}, "on_each_pair's_order": {"agree": 13, "disagree": 0, "too_close_to_tell": 2}, "mean_difference": 0.257, "mean_absolute_difference_as_percent_of_the_mean_size": 6.0, "mean_absolute_difference_in_changes_between_members_as_percent_of_their_mean_size": 17.9}, "HSE06 against r²SCAN+rVV10": {"on_each_member's_sign": {"agree": 6, "disagree": 0}, "on_each_pair's_order": {"agree": 14, "disagree": 0, "too_close_to_tell": 1}, "mean_difference": 0.163, "mean_absolute_difference_as_percent_of_the_mean_size": 3.8, "mean_absolute_difference_in_changes_between_members_as_percent_of_their_mean_size": 10.1}}}, {"quantity": "the rise of the vacuum level over the slab's inside, in eV", "methods_and_checks": [{"for": ["2.2 per nm², or 1/3 for each (1×1) cell of the unreconstructed face"], "about": "r²SCAN+rVV10, on the lowest structures that a search on learned potentials and DFT's relaxations found. A mean or a change counts from the starting surface. RPBE, rev-vdW-DF2 and HSE06 are single points on the r²SCAN+rVV10 structures and lattice, and of those only rev-vdW-DF2 has dispersion. The cell keeps the untreated lattice, so a modified layer can be strained. Energies have no zero-point, thermal or spin–orbit terms, and none is a barrier. These values haven't been checked against measurements."}, {"for": ["4.3 per nm², or 2/3 for each (1×1) cell of the unreconstructed face", "6.5 per nm², or 1 for each (1×1) cell of the unreconstructed face", "8.6 per nm², or 4/3 for each (1×1) cell of the unreconstructed face", "13.0 per nm², or 2 for each (1×1) cell of the unreconstructed face", "19.4 per nm², or 3 for each (1×1) cell of the unreconstructed face"], "about": "r²SCAN+rVV10, on the lowest structures that a search on learned potentials and DFT's relaxations found. A mean or a change counts from the starting surface. RPBE, rev-vdW-DF2 and HSE06 are single points on the r²SCAN+rVV10 structures and lattice, and of those only rev-vdW-DF2 has dispersion. The cell keeps the untreated lattice, so a modified layer can be strained. Energies have no zero-point, thermal or spin–orbit terms, and none is a barrier. These values haven't been checked against measurements. A rebuilt layer's shift of levels depends on the structure that its search ended in, which all the methods share. In 76 such layers a second search moved it by a mean 22% (0.24 eV) in r²SCAN+rVV10, and by up to 2 eV, with a change of sign. It moved 78 plain overlayers' shifts by a mean 4%, and seven of those by 0.05 to 0.5 eV."}], "members": [{"member": "2.2 per nm², or 1/3 for each (1×1) cell of the unreconstructed face", "r²SCAN+rVV10": 1.15, "RPBE": 1.2, "rev-vdW-DF2": 1.18, "HSE06": 1.19}, {"member": "4.3 per nm², or 2/3 for each (1×1) cell of the unreconstructed face", "r²SCAN+rVV10": 1.92, "RPBE": 1.91, "rev-vdW-DF2": 1.85, "HSE06": 2.04}, {"member": "6.5 per nm², or 1 for each (1×1) cell of the unreconstructed face", "r²SCAN+rVV10": 1.68, "RPBE": 1.66, "rev-vdW-DF2": 1.6, "HSE06": 1.81}, {"member": "8.6 per nm², or 4/3 for each (1×1) cell of the unreconstructed face", "r²SCAN+rVV10": 3.26, "RPBE": 3.2, "rev-vdW-DF2": 3.1, "HSE06": 3.41}, {"member": "13.0 per nm², or 2 for each (1×1) cell of the unreconstructed face", "note": "Its own record lists a doubt.", "r²SCAN+rVV10": 1.74, "RPBE": 1.74, "rev-vdW-DF2": 1.67, "HSE06": 1.9}, {"member": "19.4 per nm², or 3 for each (1×1) cell of the unreconstructed face", "r²SCAN+rVV10": 2.28, "RPBE": 2.25, "rev-vdW-DF2": 2.17, "HSE06": 2.42}], "agreement": {"margin": 0.03, "all methods": {"on_each_member's_sign": {"agree": 6, "disagree": 0}, "on_each_pair's_order": {"agree": 15, "disagree": 0}}, "RPBE against r²SCAN+rVV10": {"on_each_member's_sign": {"agree": 6, "disagree": 0}, "on_each_pair's_order": {"agree": 15, "disagree": 0}, "mean_difference": -0.0117, "mean_absolute_difference_as_percent_of_the_mean_size": 1.4, "mean_absolute_difference_in_changes_between_members_as_percent_of_their_mean_size": 5.2}, "rev-vdW-DF2 against r²SCAN+rVV10": {"on_each_member's_sign": {"agree": 6, "disagree": 0}, "on_each_pair's_order": {"agree": 15, "disagree": 0}, "mean_difference": -0.0767, "mean_absolute_difference_as_percent_of_the_mean_size": 4.3, "mean_absolute_difference_in_changes_between_members_as_percent_of_their_mean_size": 8.6}, "HSE06 against r²SCAN+rVV10": {"on_each_member's_sign": {"agree": 6, "disagree": 0}, "on_each_pair's_order": {"agree": 15, "disagree": 0}, "mean_difference": 0.123, "mean_absolute_difference_as_percent_of_the_mean_size": 6.2, "mean_absolute_difference_in_changes_between_members_as_percent_of_their_mean_size": 5.6}}}, {"quantity": "the energy to take off AlF₃(g), in eV", "methods_and_checks": ["r²SCAN+rVV10. Each value is one local removal from the lowest structure that a search found, with ligands from within 5 Å. What stays behind was only relaxed, so a value is an upper bound, and can jump by several eV between members with the atom that was within reach and how well its hole heals. All the methods share those structures, so their agreement doesn't make such a jump a trend in etching. None has been checked against a measurement. RPBE, rev-vdW-DF2 and HSE06 are single points on the r²SCAN+rVV10 structures and lattice, and of those only rev-vdW-DF2 has dispersion. The cell keeps the untreated lattice, so a modified layer can be strained. Energies have no zero-point, thermal or spin–orbit terms, and none is a barrier."], "members": [{"member": "4.3 per nm², or 2/3 for each (1×1) cell of the unreconstructed face", "note": "Bonds cut: 3 Al–N and 2 Al–F. It had 1 of its 3 ligands, and took 2 from other atoms.", "r²SCAN+rVV10": 7.73, "RPBE": 6.35, "rev-vdW-DF2": 7.14, "HSE06": 7.23}, {"member": "6.5 per nm², or 1 for each (1×1) cell of the unreconstructed face", "note": "Bonds cut: 3 Al–N and 3 Al–F. It had 1 of its 3 ligands, and took 2 from other atoms.", "r²SCAN+rVV10": 8.37, "RPBE": 6.61, "rev-vdW-DF2": 7.57, "HSE06": 7.76}, {"member": "8.6 per nm², or 4/3 for each (1×1) cell of the unreconstructed face", "note": "Bonds cut: 3 Al–N and 2 Al–F. It had 1 of its 3 ligands, and took 2 from other atoms.", "r²SCAN+rVV10": 5.56, "RPBE": 4.01, "rev-vdW-DF2": 4.96, "HSE06": 4.95}, {"member": "13.0 per nm², or 2 for each (1×1) cell of the unreconstructed face", "note": "Bonds cut: 1 Al–N and 4 Al–F. It had 3 of its 3 ligands, but by the net change it left 1 of those behind, and took 1 from other atoms. With the rest in its lowest known form it would be 3.85 eV in r²SCAN+rVV10, by a run with a doubt. Its own record lists a doubt.", "r²SCAN+rVV10": 4.04, "RPBE": 2.41, "rev-vdW-DF2": 3.44, "HSE06": 3.34}, {"member": "19.4 per nm², or 3 for each (1×1) cell of the unreconstructed face", "note": "Bonds cut: 7 Al–F. It had 3 of its 3 ligands, but by the net change it left 1 of those behind, and took 1 from other atoms.", "r²SCAN+rVV10": 3.42, "RPBE": 1.31, "rev-vdW-DF2": 2.71, "HSE06": 2.46}], "agreement": {"margin": 0.03, "all methods": {"on_each_member's_sign": {"agree": 5, "disagree": 0}, "on_each_pair's_order": {"agree": 10, "disagree": 0}}, "RPBE against r²SCAN+rVV10": {"on_each_member's_sign": {"agree": 5, "disagree": 0}, "on_each_pair's_order": {"agree": 10, "disagree": 0}, "mean_difference": -1.69, "mean_absolute_difference_as_percent_of_the_mean_size": 28.9, "mean_absolute_difference_in_changes_between_members_as_percent_of_their_mean_size": 12.3}, "rev-vdW-DF2 against r²SCAN+rVV10": {"on_each_member's_sign": {"agree": 5, "disagree": 0}, "on_each_pair's_order": {"agree": 10, "disagree": 0}, "mean_difference": -0.66, "mean_absolute_difference_as_percent_of_the_mean_size": 11.3, "mean_absolute_difference_in_changes_between_members_as_percent_of_their_mean_size": 3.9}, "HSE06 against r²SCAN+rVV10": {"on_each_member's_sign": {"agree": 5, "disagree": 0}, "on_each_pair's_order": {"agree": 10, "disagree": 0}, "mean_difference": -0.676, "mean_absolute_difference_as_percent_of_the_mean_size": 11.6, "mean_absolute_difference_in_changes_between_members_as_percent_of_their_mean_size": 7.4}}}]}